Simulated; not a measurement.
{"formula": "Ra2PuS6", "space_group": "P4_2/nmc", "property": "magnetic ordering temperature, exchange couplings and magnons", "method": {"name": "r²SCAN+rVV10 fit to collinear orders' energies, with a classical Monte Carlo", "program": "The DFT code and UppASD 6.0.2", "known_error": "Our tests had too few crystals with such spins to give its error."}, "notes": ["These values belong to the calculated collinear order, which may well not be the real one, and another order would have others.", "The couplings are from the energies of collinear orders, with the relaxed crystal held. 9 runs were made, in cells of up to 36 atoms. The k-meshes have 18 to 32 points. The order's distortion, which is averaged out of the structure, is left out of these runs too. It lowers the calculated order, so the model can understate that order's stability and its ordering temperature.", "The Curie–Weiss temperature is much rougher than an ordering temperature, and can have the wrong sign where couplings compete.", "With the same couplings, quantum spins S would have mean-field and Curie–Weiss temperatures (S + 1)/S times as large as these classical ones.", "The remaining notes are on the crystal's structure and ground state.", "Nearly all the compounds of Ra from which the hull is built are copies of like elements' compounds, so a missing competing phase is likelier than usual.", "A partly filled 5f shell has several states in r²SCAN, and a calculation can end in one that is up to 0.1 eV per atom above the lowest, with another gap and another ranking of the magnetic orders.", "r²SCAN puts the filled 5f levels of plutonium too high and the empty ones too low, so the real gap may be much wider than r²SCAN's.", "With spin–orbit coupling a gap in r²SCAN+rVV10 is usually too narrow, so it needn't be nearer the real one than the gap without.", "r²SCAN+rVV10 can choose the wrong magnetic order, or give one to a crystal that really has none."], "caution": "Some of these results are doubtful; see the notes after them.", "values": {"neel_temperature_K": null}, "structure": {"origin_choice": 2, "cell": {"a": 5.511, "c": 15.95}, "sites": [["Ra", "4c", 0.75, 0.25, 0.1171], ["Pu", "2a", 0.75, 0.25, 0.75], ["S", "4d", 0.25, 0.25, 0.2302], ["S", "8g", 0.25, 0.5627, 0.4143]], "relaxed_in": "r²SCAN+rVV10", "starting_structure": "a guess, made by putting other elements into another crystal's structure, with its cell estimated from like compounds, by learned potentials and a fit to DFT's volumes"}, "ground_state": {"method": "r²SCAN+rVV10", "program": "dft", "energy_above_hull_meV_per_atom": 0, "magnetic_order": "antiferromagnetic", "kind_of_order_is_decided_in_this_method": false}, "notes_on_the_results": {"notes": ["The fit is too poor for any of the figures below to be given as a value. Such a misfit comes from couplings of more than two spins, from orbitals that are filled differently in different orders, or from longer couplings than could be fitted.", "They are fitted to E = −Σ J e·e over pairs of unit vectors, so a positive J favours parallel spins. There are 3 couplings, out to 8.9 Å, which take in those of longer bonds. Of the couplings, 2 are too small to tell from none, and taken as none. The fit misses the energies by 32 meV per spin, where those energies span 94 meV per spin. The spins are Pu 4.0 μB, by the orders' net moments. Spin–orbit coupling is left out, and the functional describes the f moments of Pu badly, so what follows may be far from the truth.", "The chief couplings in meV, each with the first atom's number of such neighbours: Pu–Pu +3.27 (4 at 7.79 Å).", "All of one atom's couplings add up to: Pu +13.1 meV.", "In the model this order is stable against every small turn, so no spiral, canting or other order lies lower.", "In a classical Monte Carlo (UppASD) it orders at 22 K, against 51 K in mean field. In one direction its order has next to no stiffness, since its layers or chains are hardly coupled or since couplings cancel, and a lone layer or chain of such spins never quite orders. So the Monte Carlo's figure is only an estimate: the temperature at which the order spreads across the finite sample that was simulated, or across one of its layers. Whether and where the real crystal orders would depend on its anisotropy and on quantum fluctuations, which are left out. The Curie–Weiss temperature is +51 K for these classical spins.", "Magnons, by UppASD's linear spin-wave theory without anisotropy: their band is 13 meV wide, and a softer mode lies below the long waves, so no speed is given for them.", "The remaining notes are on the crystal's structure and ground state.", "The ground state's moments on plutonium are the spins alone, without the orbital moments that spin–orbit coupling brings. The real moments on plutonium, and their order, may be quite different, or they may vanish.", "The magnetic order is undecided, since the lowest states are too close to rank with confidence.", "A distortion to a lower symmetry strains the crystal by up to 0.7% and shifts atoms by up to 0.03 Å, which is averaged out in the structure that is given."]}, "run_times": {"this_property": ["r²SCAN+rVV10 single point, 9 runs (36 atoms, spin-polarised): from 77 s to 12 min (both of those: 18 k-points) on 16 vCPUs (Intel Xeon), summing to 30 min.", "UppASD, classical Heisenberg Monte Carlo temperature scan with the model's ground state and spin waves (4 spins and 8 couplings per cell, supercells of some thousands of spins): 26 s on 16 vCPUs (Intel Xeon).", "Together these used 8.1 vCPU-hours."]}}